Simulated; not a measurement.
{"formula": "Cs2Cu3IrF12", "space_group": "R-3m", "property": "band gap", "method": {"name": "HSE06, without phonons or spin–orbit coupling", "program": "The DFT code (and the DFT code for the ground state's spin–orbit coupling)", "known_error": "In our tests on 44 magnetic insulators of 3d metals, HSE06 missed the measured gap, mostly an edge of absorption, by 0.7 eV on average, and was usually too wide."}, "notes": ["The least direct gap is taken within one spin.", "Spin–orbit coupling, which is left out, may change this gap.", "An atomic sphere holds only a third to three quarters of a 4d or 5d ion's spin.", "Coordinates of k are in the reciprocal axes of the conventional cell.", "The remaining notes are on the crystal's structure and ground state.", "The magnetic orders were compared without spin–orbit coupling, which is strong on Ir, and can change which is lowest.", "r²SCAN can choose the wrong magnetic order, or give one to a crystal that really has none."], "caution": "The crystal's structure or ground state is in some doubt; see the notes after the results.", "values": {"band_gap_eV": 2.12, "gap_type": "indirect", "valence_top_at": "Γ", "conduction_bottom_at": "zone-boundary point k = (0, 0.5, 1)", "least_direct_gap_eV": 2.2, "least_direct_gap_at": "Γ", "band_gap_with_spin_orbit_eV": null, "sizes_of_the_largest_moments_within_atomic_spheres_μB": {"Cu": 0.82, "Ir": 0.54}}, "structure": {"cell": {"a": 7.08, "c": 20.05}, "sites": [["Cs", "6c", 0, 0, 0.3897], ["Cu", "9d", 0.5, 0, 0.5], ["Ir", "3a", 0, 0, 0], ["F", "18h", 0.1299, 0.8701, 0.1843], ["F", "18h", 0.1335, 0.8665, 0.9471]], "relaxed_in": "r²SCAN", "starting_structure": "a guess, made by putting other elements into another crystal's structure, and relaxing or resizing it with learned potentials"}, "ground_state": {"method": "r²SCAN", "program": "The DFT code, and the DFT code for spin–orbit coupling, in r²SCAN's locally collinear form", "energy_above_hull_meV_per_atom": 0, "band_gap_eV": 0.43, "band_gap_with_spin_orbit_eV": 0.66, "magnetic_order": "ferrimagnetic", "kind_of_order_is_decided_in_this_method": false}, "notes_on_the_results": {"notes": ["Both edges belong to the minority spin.", "HSE06 with spin–orbit coupling isn't set up here for magnets. The change that the coupling makes in r²SCAN would leave a gap of 2.35 eV, but what it does to this partly filled shell there needn't hold in HSE06.", "The remaining notes are on the crystal's structure and ground state.", "The magnetic order is undecided, since the states that were compared may fill their orbitals differently.", "In its magnetic order, a distortion strains the crystal by up to 0.8% and shifts atoms by up to 0.06 Å, which is averaged out in the structure that is given.", "The two runs' gaps are 0.69 eV with the coupling and 0.46 eV without it, and the gap that is given adds that change to the ground state's own. With the coupling, single spins ended up to 65° from their starting order and axis, so its changes include that.", "With spin–orbit coupling, Ir's spin density can point many ways within each atom, and r²SCAN has no unique form for that. The run with it takes the locally collinear form, which follows the spin's direction at each point. The gap and Ir's spin can depend strongly on that choice, and on the code. The projected form, which is the DFT code's default and takes only the spin along one axis, tends to give narrower gaps, and the multicollinear form wider ones. None is known to be the most accurate."]}, "run_times": {"this_property": ["HSE06 single point with band energies (18 atoms, 3×3×3 k-mesh, bands at 6 k-points, spin-polarised): 1.8 min on 16 vCPUs (Intel Xeon)."]}}